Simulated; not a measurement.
{"formula": "RbTa3O6(SeO3)2", "space_group": "P-3m1", "property": "Bader charges", "method": {"name": "r²SCAN, with Bader's analysis of the density", "program": "our DFT code", "known_error": "In our tests on over 100 crystals, our DFT code's and VASP's mean charges of an element differed by 0.01 e in the median, and by about 0.3 e at most, in perchlorates, where our DFT code's match a calculation with all the electrons."}, "notes": ["Sites are numbered by element in the order of the structure's list, and are given only where an element's atoms differ by 0.05 e or more.", "A Bader charge is not an oxidation state: in a salt it's usually smaller, and in an alloy it also counts how the atoms share the space.", "Our own script averages the atoms' charges, and gives any maximum of the density on a bond between two like atoms of a non-metal or metalloid to those atoms.", "The values leave out spin–orbit coupling.", "The remaining notes are on the crystal's structure and ground state.", "In a wide-gap oxide of Ti, V, Nb, Ta, Mo or W, the gap in r²SCAN is typically 0 to 15% below the measured edge of absorption, by our tests."], "values": {"mean_charges_e": {"Rb": 0.92, "Ta": 3.07, "Se": 2.08, "O": -1.19}, "charges_of_unlike_sites_e": {"Ta1": 3.13, "Ta2": 3.04}, "mean_basin_volumes_Å3": {"Rb": 28.1, "Ta": 9.1, "Se": 14.7, "O": 15.7}}, "structure": {"cell": {"a": 5.541, "c": 10.299}, "sites": [["Rb", "1a", 0, 0, 0], ["Ta", "1b", 0, 0, 0.5], ["Ta", "2d", "1/3", "2/3", 0.2941], ["Se", "2d", "1/3", "2/3", 0.7594], ["O", "6i", 0.1657, 0.8343, 0.3877], ["O", "6i", 0.4926, 0.5074, 0.8352]], "relaxed_in": "r²SCAN", "starting_structure": "a guess, made by putting other elements into another crystal's structure, and relaxing or resizing it with learned potentials"}, "ground_state": {"method": "r²SCAN", "program": "our DFT code", "energy_above_hull_meV_per_atom": 0, "magnetic_order": "none"}, "run_times": {"this_property": ["Our DFT code, r²SCAN single point with Bader charges (18 atoms, 196 k-points): 27 s on 4 vCPUs (Intel Xeon)."]}}